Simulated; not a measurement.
{"formula": "Ca3Ge2N2", "space_group": "P2_1/m", "property": "plasma frequency and Fermi velocity", "method": {"name": "r²SCAN", "program": "The DFT code and BoltzTraP2 26.3.1", "known_error": "In our tests on 28 metals, its plasma frequencies missed the measured ones by 13% in the median and were mostly too high, most of all in the magnets Fe and FeSn, at 1.7 and 2.6 times the measured."}, "notes": ["BoltzTraP2 interpolated the bands from 574 irreducible k-points. The sums over the Fermi surface are at 300 K, without spin–orbit coupling. The plasma frequency is Drude's, unscreened. All electrons are taken to have one mean free path λ, which isn't calculated. Correlations that make electrons heavier are left out."], "caution": "Some of these results are doubtful; see the notes after them.", "values": {"plasma_frequency_eV": 2.6, "rms_fermi_velocity_1e5_m_per_s": 6.25, "resistivity_times_mean_free_path_1e-16_ohm_m2": 45.4, "lowest_plasma_frequency_eV": 0.5, "highest_plasma_frequency_eV": 4.39, "resistivity_times_mean_free_path_along_best_axis_1e-16_ohm_m2": 16.0, "resistivity_times_mean_free_path_along_worst_axis_1e-16_ohm_m2": null}, "structure": {"cell": {"a": 8.511, "b": 3.676, "c": 9.132, "beta": 111.51}, "sites": [["Ca", "2e", 0.0119, 0.25, 0.1663], ["Ca", "2e", 0.6269, 0.25, 0.8502], ["Ca", "2e", 0.8243, 0.25, 0.4468], ["Ge", "2e", 0.27, 0.25, 0.85], ["Ge", "2e", 0.4083, 0.25, 0.4422], ["N", "2e", 0.0688, 0.25, 0.6725], ["N", "2e", 0.1867, 0.25, 0.0149]], "relaxed_in": "r²SCAN", "starting_structure": "a guess, made by putting other elements into another crystal's structure, and relaxing or resizing it with learned potentials"}, "ground_state": {"method": "r²SCAN", "program": "dft", "energy_above_hull_meV_per_atom": 22, "magnetic_order": "none"}, "notes_on_the_results": {"notes": ["The plasma frequency is 4.39 eV along b, 0.91 at 16° from c and 0.50 at 16° from the normal to the bc plane, with a root mean square of 2.60. On their own k-mesh, these sums have 0.13 states per eV and atom at the Fermi level.", "The resistivity times λ is 16.0 × 10⁻¹⁶ Ω m² along b, 371 at 17° from c and 1200 at 17° from the normal to the bc plane, with a harmonic mean of 45.4. A product of over 999 isn't given as a value, since it is only rough, and the k-mesh's noise can make it far too low.", "Its free electrons move almost only along one direction. Such a metal often opens a gap by a Peierls distortion, which needs a larger cell or less symmetry than the relaxation allows."]}, "run_times": {"this_property": ["r²SCAN single point with band energies, 5 runs (14 atoms, 168 k-points): from 10 s (bands at 84 k-points) to 23 s (bands at 574 k-points) on 16 vCPUs (AMD EPYC), summing to 89 s.", "BoltzTraP2, band interpolation and Boltzmann transport, 3 runs (14 atoms, 3 bands): from 2 s (215 irreducible k-points) to 3 s (574 irreducible k-points) on 4 vCPUs (AMD EPYC), summing to 8 s.", "Together these used 24 vCPU-minutes."]}}